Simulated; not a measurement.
{"formula": "Y3Rh4Ge4", "space_group": "Immm", "property": "plasma frequency and Fermi velocity", "method": {"name": "r²SCAN", "program": "The DFT code and BoltzTraP2 26.3.1", "known_error": "In our tests on 28 metals, its plasma frequencies missed the measured ones by 13% in the median and were mostly too high, most of all in the magnets Fe and FeSn, at 1.7 and 2.6 times the measured."}, "notes": ["BoltzTraP2 interpolated the bands from 507 irreducible k-points. The sums over the Fermi surface are at 300 K, without spin–orbit coupling. The plasma frequency is Drude's, unscreened. All electrons are taken to have one mean free path λ, which isn't calculated. Correlations that make electrons heavier are left out."], "structure": {"cell": {"a": 3.992, "b": 4.173, "c": 24.86}, "sites": [["Y", "2a", 0, 0, 0], ["Y", "4j", 0.5, 0, 0.3559], ["Rh", "4i", 0, 0, 0.2507], ["Rh", "4j", 0.5, 0, 0.0982], ["Ge", "4i", 0, 0, 0.4508], ["Ge", "4j", 0.5, 0, 0.1956]], "relaxed_in": "r²SCAN", "starting_structure": "a guess, made by putting other elements into another crystal's structure, and relaxing or resizing it with learned potentials"}, "values": {"plasma_frequency_eV": 3.16, "rms_fermi_velocity_1e5_m_per_s": 4.02, "resistivity_times_mean_free_path_1e-16_ohm_m2": 20.6, "lowest_plasma_frequency_eV": 2.21, "highest_plasma_frequency_eV": 3.69, "resistivity_times_mean_free_path_along_best_axis_1e-16_ohm_m2": 14.9, "resistivity_times_mean_free_path_along_worst_axis_1e-16_ohm_m2": 40.2}, "ground_state": {"method": "r²SCAN", "program": "dft", "energy_above_hull_meV_per_atom": 27, "magnetic_order": "none"}, "notes_on_the_results": {"notes": ["The plasma frequency is 3.69 eV along a, 3.38 along b and 2.21 along c, with a root mean square of 3.16. On their own k-mesh, these sums have 0.45 states per eV and atom at the Fermi level.", "The resistivity times λ is 14.9 × 10⁻¹⁶ Ω m² along a, 18.7 along b and 40.2 along c, with a harmonic mean of 20.6."]}, "run_times": {"this_property": ["r²SCAN single point with band energies, 5 runs (11 atoms, 200 k-points): from 8 s (bands at 86 k-points) to 36 s (bands at 320 k-points) on 16 vCPUs, summing to 1.8 min.", "BoltzTraP2, band interpolation and Boltzmann transport, 3 runs (11 atoms, 9 bands): from 3 s (206 irreducible k-points) to 5 s (86 irreducible k-points) on 4 vCPUs (AMD EPYC), summing to 12 s.", "Together these used 29 vCPU-minutes."]}}